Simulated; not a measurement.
{"subject": "Diffusion of the Al vacancy along the coincidence interface of RuAl(110) with N-terminated TiN(111)", "series": ["Vacancies, alone or with a guest, diffusing along the coincidence interface of RuAl(110) with N-terminated TiN(111), in which the moving element changes", "Diffusion of the Al vacancy along interfaces of RuAl (CsCl type), in which the liner or cap changes"], "method": "Plane-wave PAW r²SCAN, at a cutoff of 510 eV, with no spin–orbit coupling, zero-point energy, tunnelling or entropy. The periodic cell has 303 sites and one defect, 8.9 Å from its images. Its size is fixed, as are the atoms at its second interface, 12.1 Å away through the RuAl and 8.9 Å on the other side. The perfect crystal's cell has 128 sites, and meshes that are about as dense. A learned potential proposed the defect's forms and the hops between them, some of several atoms at once, from 4.5 Å into the RuAl, where heights are negative, to 1.0 Å beyond the interface. An optimiser of ours then relaxed on r²SCAN's forces the forms that might be lowest, and the forms and saddles of the lowest routes, aiming at 0.03 eV/Å, on 3 k-points and with a Gaussian smearing of 0.25 eV. Those runs had no spin. For some lesser hop it found only a path that stays under the route's top, and no saddle. Hops in which atoms pass from site to site in a ring round the cell, or that take an antisite about half its width from the rest of the defect, were left out. Each relaxed hop was traced from end to end, in steps that move no atom by more than about 1 Å, so a short one may have no points but its ends and its top. No frequencies were calculated. Each energy is a single point on 18 k-points, with a search for lower electronic states, extrapolated from a smearing of 0.15 eV. There the program solves a few k-points and interpolates to the rest, and the search's trials take a coarser mesh. The other methods are such single points on r²SCAN's deciding structures, on 18 k-points, scaled to their own volume of RuAl: PBEsol (480 eV, lengths × 0.9975) and RPBE (480 eV, lengths × 1.0131). Lengths, charges and moments are r²SCAN's. A route is a chain of hops that carries the defect on without end, at least partly along the named direction, and its migration barrier is its highest point over that defect's lowest form. Either element could hop into the vacancy, making antisites near it (up to three in the search's starts), so the defect is any such group that lacks one Al atom, and it travels whole. Routes that need a second vacancy are left out. The clean interface has the crystal's composition, and a strongly bound defect may mean that a real one doesn't. Each migration barrier counts from the lowest state in its own cell, so where the interface binds the mover it can have a higher one than the crystal and still carry more.", "known_errors": "In random cases without a gap, a second search, twice as hard and on another potential, changed the easiest direction's value by 0.03 eV on average (2% of the mean value), and by over 0.1 eV in 4 of 32, and the other direction's by 0.02 eV on average (1% of the mean value), and by over 0.1 eV in 3 of 32. In tests, mostly of metals' grain boundaries, a new search in a cell of about twice the area changed the easiest direction's value by 0.15 eV on average (8% of the mean value), and by over 0.1 eV in 7 of 12, and the other direction's by 0.13 eV on average (6% of the mean value), and by over 0.1 eV in 3 of 11. One ordered boundary or interface at 0 K isn't a real one, which is more disordered and has many routes. ", "lab_check": "This sort missed its lab check, of activation energies along wires' interfaces. Differences between liners or caps were off by 0.39 eV, or 128% of their measured size. Real liners and caps are often amorphous, and ours are crystals.", "clean_interface": {"method": "r²SCAN", "surface_cells_of_wire_and_partner": [13, 21], "angle_between_their_shortest_lattice_vectors_deg": 11.3, "wire_strain_percent": 0, "partner_principal_strains_percent": [1.7, -1.2], "wire_thickness_A": 12.1, "partner_thickness_A": 8.9, "wire_atoms_in_a_full_layer": 26, "wire_atoms_added_at_the_interface": 0, "wires_outer_layers": [{"atoms": 26, "spacing_from_the_partners_first_layer_A": 1.68}], "pairs_across_the_interface": {"Al-N": {"shortest_A": 1.88, "within_2.3_A": {"pairs_per_nm2": 9.2, "mean_A": 2.01}}, "Al-Ti": {"shortest_A": 2.77, "within_3.37_A": {"pairs_per_nm2": 12.8, "mean_A": 3.13}}, "Ru-N": {"shortest_A": 1.94, "within_2.6_A": {"pairs_per_nm2": 14.1, "mean_A": 2.15}}, "Ru-Ti": {"shortest_A": 2.65, "within_3.67_A": {"pairs_per_nm2": 20.2, "mean_A": 3.22}}}, "work_of_separation_J_m2": 2.64, "work_of_parting_one_layer_within_the_wire_J_m2": 4.56, "found_by": "learned potentials' searches over translations and the number of the wire's formula units, with the lowest forms relaxed in r²SCAN. The orientation and termination were chosen, and the interface was kept sharp."}, "doubts": ["Some of these results are doubtful; see the notes after them."], "in_the_perfect_crystal": [{"defect": "the Al vacancy", "searched": {"PET-MAD": {"starts": 131, "forms": 96, "paths": 316}, "r²SCAN": {"forms": 9, "paths": 2, "further_tops_looked_at": 2}}, "forms": [{"form": "A", "antisites": ["Ru on Al, 4.9 Å from the empty site"], "element_of_the_empty_site": "Ru", "emptiest_Ru_site_before_it_was_emptied": {"neighbours_A": {"Al": [2.58, 2.58, 2.58, 2.58, 2.58, 2.58, 2.58, 2.58], "Ru": [2.98, 2.98, 2.98, 2.98, 2.98, 2.98]}, "next_atom_beyond_those_A": 4.22, "Voronoi_volume_A3": 13.3}, "nearest_atom_to_that_site_now_A": 2.59, "over_the_lowest_form_eV": {"r²SCAN": 0.0}}, {"form": "B", "antisites": ["Ru on Al, 2.6 Å from the empty site"], "element_of_the_empty_site": "Ru", "emptiest_Ru_site_before_it_was_emptied": {"neighbours_A": {"Al": [2.58, 2.58, 2.58, 2.58, 2.58, 2.58, 2.58, 2.58], "Ru": [2.98, 2.98, 2.98, 2.98, 2.98, 2.98]}, "next_atom_beyond_those_A": 4.22, "Voronoi_volume_A3": 13.3}, "nearest_atom_to_that_site_now_A": 2.34, "over_the_lowest_form_eV": {"r²SCAN": 0.01}}, {"form": "C", "emptiest_Al_site_before_it_was_emptied": {"neighbours_A": {"Ru": [2.58, 2.58, 2.58, 2.58, 2.58, 2.58, 2.58, 2.58], "Al": [2.98, 2.98, 2.98, 2.98, 2.98, 2.98]}, "next_atom_beyond_those_A": 4.22, "Voronoi_volume_A3": 13.3}, "nearest_atom_to_that_site_now_A": 2.48, "over_the_lowest_form_eV": {"r²SCAN": 0.76}}, {"form": "D", "antisites": ["Al on Ru, 3.0 Å from the empty site", "Ru on Al, 2.6 Å from the empty site", "Ru on Al, 2.6 Å from the empty site"], "element_of_the_empty_site": "Ru", "emptiest_Ru_site_before_it_was_emptied": {"neighbours_A": {"Al": [2.58, 2.58, 2.58, 2.58, 2.58, 2.58, 2.58, 2.58], "Ru": [2.98, 2.98, 2.98, 2.98, 2.98, 2.98]}, "next_atom_beyond_those_A": 4.22, "Voronoi_volume_A3": 13.3}, "nearest_atom_to_that_site_now_A": 2.39, "over_the_lowest_form_eV": {"r²SCAN": 1.12}}, {"form": "E", "antisites": ["Al on Ru, 4.2 Å from the empty site", "Ru on Al, 2.6 Å from the empty site", "Ru on Al, 2.6 Å from the empty site"], "element_of_the_empty_site": "Ru", "emptiest_Ru_site_before_it_was_emptied": {"neighbours_A": {"Al": [2.58, 2.58, 2.58, 2.58, 2.58, 2.58, 2.58, 2.58], "Ru": [2.98, 2.98, 2.98, 2.98, 2.98, 2.98]}, "next_atom_beyond_those_A": 4.22, "Voronoi_volume_A3": 13.3}, "nearest_atom_to_that_site_now_A": 2.31, "over_the_lowest_form_eV": {"r²SCAN": 1.13}}, {"form": "F", "antisites": ["Al on Ru, 4.2 Å from the empty site", "Ru on Al, 2.6 Å from the empty site", "Ru on Al, 2.6 Å from the empty site"], "element_of_the_empty_site": "Ru", "emptiest_Ru_site_before_it_was_emptied": {"neighbours_A": {"Al": [2.58, 2.58, 2.58, 2.58, 2.58, 2.58, 2.58, 2.58], "Ru": [2.98, 2.98, 2.98, 2.98, 2.98, 2.98]}, "next_atom_beyond_those_A": 4.22, "Voronoi_volume_A3": 13.3}, "nearest_atom_to_that_site_now_A": 2.3, "over_the_lowest_form_eV": {"r²SCAN": 1.36}}, {"form": "G", "antisites": ["Al on Ru, 3.0 Å from the empty site", "Ru on Al, 2.6 Å from the empty site", "Ru on Al, 4.9 Å from the empty site"], "element_of_the_empty_site": "Ru", "emptiest_Ru_site_before_it_was_emptied": {"neighbours_A": {"Al": [2.58, 2.58, 2.58, 2.58, 2.58, 2.58, 2.58, 2.58], "Ru": [2.98, 2.98, 2.98, 2.98, 2.98, 2.98]}, "next_atom_beyond_those_A": 4.22, "Voronoi_volume_A3": 13.3}, "nearest_atom_to_that_site_now_A": 2.54, "over_the_lowest_form_eV": {"r²SCAN": 1.44}}, {"form": "H", "antisites": ["Al on Ru, 3.0 Å from the empty site", "Ru on Al, 2.6 Å from the empty site", "Ru on Al, 2.6 Å from the empty site"], "element_of_the_empty_site": "Ru", "emptiest_Ru_site_before_it_was_emptied": {"neighbours_A": {"Al": [2.58, 2.58, 2.58, 2.58, 2.58, 2.58, 2.58, 2.58], "Ru": [2.98, 2.98, 2.98, 2.98, 2.98, 2.98]}, "next_atom_beyond_those_A": 4.22, "Voronoi_volume_A3": 13.3}, "nearest_atom_to_that_site_now_A": 2.35, "over_the_lowest_form_eV": {"r²SCAN": 1.72}}], "main_hops": [{"hop": 1, "between_forms": ["C", "B"], "atoms_that_move_A": [["Ru", 2.24]], "Ru_at_the_top": {"neighbours_A": {"Ru": [2.47, 2.48, 2.48], "Al": [2.61, 2.61, 2.61]}, "next_atom_beyond_those_A": 3.16, "Voronoi_volume_A3": 16.4, "Bader_charge_e": -0.6, "moment_muB": 0.2}, "top_over_its_two_ends_eV": {"r²SCAN": [0.73, 1.49]}, "top_over_the_lowest_form_eV": {"r²SCAN": 1.5}}, {"hop": 2, "between_forms": ["H", "B"], "atoms_that_move_A": [["Al", 2.66], ["Ru", 2.37]], "Al_at_the_top": {"neighbours_A": {"Ru": [2.53, 2.59, 2.7, 2.7, 2.83, 3.02, 3.03], "Al": [2.65, 2.69, 2.69, 2.73, 2.75, 2.76]}, "next_atom_beyond_those_A": 4.09, "Voronoi_volume_A3": 13.9, "Bader_charge_e": 1.49, "moment_muB": -0.0}, "top_over_its_two_ends_eV": {"r²SCAN": [0.89, 2.6]}, "top_over_the_lowest_form_eV": {"r²SCAN": 2.61}}], "lowest_route_in_any_direction": {"hops_in_a_repeat": 4, "repeat_A": 4.21, "highest_hop": 2, "migration_barrier_eV": {"r²SCAN": 2.61, "PBEsol": 2.68, "RPBE": 2.48}}}], "at_the_interface": [{"defect": "the Al vacancy", "searched": {"PET-MAD": {"starts": 809, "forms": 281, "paths": 395}, "r²SCAN": {"forms": 20, "paths": 9, "further_tops_looked_at": 3}}, "forms": [{"form": "A", "antisites": ["Ru on Al, 2.7 Å from the empty site"], "element_of_the_empty_site": "Ru", "emptiest_Ru_site_before_it_was_emptied": {"height_A": -0.73, "neighbours_A": {"N": [2.08, 2.13]}, "next_atom_beyond_those_A": 2.55, "Voronoi_volume_A3": 12.1}, "nearest_atom_to_that_site_now_A": 2.06, "over_the_lowest_form_eV": {"r²SCAN": 0.0}}, {"form": "B", "antisites": ["Ru on Al, 2.7 Å from the empty site"], "element_of_the_empty_site": "Ru", "emptiest_Ru_site_before_it_was_emptied": {"height_A": -0.73, "neighbours_A": {"N": [2.08, 2.13]}, "next_atom_beyond_those_A": 2.55, "Voronoi_volume_A3": 12.1}, "nearest_atom_to_that_site_now_A": 2.06, "over_the_lowest_form_eV": {"r²SCAN": 0.27}}, {"form": "C", "antisites": ["Ru on Al, 2.7 Å from the empty site"], "element_of_the_empty_site": "Ru", "emptiest_Ru_site_before_it_was_emptied": {"height_A": -0.69, "neighbours_A": {"N": [2.14, 2.17]}, "next_atom_beyond_those_A": 2.54, "Voronoi_volume_A3": 12.4}, "nearest_atom_to_that_site_now_A": 2.14, "over_the_lowest_form_eV": {"r²SCAN": 0.29}}, {"form": "D", "antisites": ["Ru on Al, 2.6 Å from the empty site"], "element_of_the_empty_site": "Ru", "emptiest_Ru_site_before_it_was_emptied": {"height_A": -0.73, "neighbours_A": {"N": [2.08, 2.13]}, "next_atom_beyond_those_A": 2.55, "Voronoi_volume_A3": 12.1}, "nearest_atom_to_that_site_now_A": 2.09, "over_the_lowest_form_eV": {"r²SCAN": 0.42}}, {"form": "E", "antisites": ["Ru on Al, 2.6 Å from the empty site"], "element_of_the_empty_site": "Ru", "emptiest_Ru_site_before_it_was_emptied": {"height_A": -0.73, "neighbours_A": {"N": [2.08, 2.13]}, "next_atom_beyond_those_A": 2.55, "Voronoi_volume_A3": 12.1}, "nearest_atom_to_that_site_now_A": 1.9, "over_the_lowest_form_eV": {"r²SCAN": 0.43}}, {"form": "F", "antisites": ["Ru on Al, 2.6 Å from the empty site"], "element_of_the_empty_site": "Ru", "emptiest_Ru_site_before_it_was_emptied": {"height_A": -0.63, "neighbours_A": {"N": [2.05, 2.26, 2.44], "Al": [2.56, 2.6, 2.63]}, "next_atom_beyond_those_A": 2.73, "Voronoi_volume_A3": 12.2}, "nearest_atom_to_that_site_now_A": 1.91, "over_the_lowest_form_eV": {"r²SCAN": 0.5}}, {"form": "G", "antisites": ["Ru on Al, 2.6 Å from the empty site"], "element_of_the_empty_site": "Ru", "emptiest_Ru_site_before_it_was_emptied": {"height_A": -0.79, "neighbours_A": {"N": [2.03]}, "next_atom_beyond_those_A": 2.47, "Voronoi_volume_A3": 12.8}, "nearest_atom_to_that_site_now_A": 1.94, "over_the_lowest_form_eV": {"r²SCAN": 0.66}}, {"form": "H", "antisites": ["Ru on Al, 5.0 Å from the empty site"], "element_of_the_empty_site": "Ru", "emptiest_Ru_site_before_it_was_emptied": {"height_A": -0.69, "neighbours_A": {"N": [2.14, 2.17]}, "next_atom_beyond_those_A": 2.54, "Voronoi_volume_A3": 12.4}, "nearest_atom_to_that_site_now_A": 2.14, "over_the_lowest_form_eV": {"r²SCAN": 0.66}}, {"form": "I", "antisites": ["Ru on Al, 2.6 Å from the empty site"], "element_of_the_empty_site": "Ru", "emptiest_Ru_site_before_it_was_emptied": {"height_A": -0.79, "neighbours_A": {"N": [2.03]}, "next_atom_beyond_those_A": 2.47, "Voronoi_volume_A3": 12.8}, "nearest_atom_to_that_site_now_A": 1.88, "over_the_lowest_form_eV": {"r²SCAN": 0.81}}, {"form": "J", "emptiest_Al_site_before_it_was_emptied": {"height_A": -0.92, "neighbours_A": {"N": [1.99]}, "next_atom_beyond_those_A": 2.44, "Voronoi_volume_A3": 11.9}, "nearest_atom_to_that_site_now_A": 2.04, "over_the_lowest_form_eV": {"r²SCAN": 0.89}}, {"form": "K", "emptiest_Al_site_before_it_was_emptied": {"height_A": -0.89, "neighbours_A": {"N": [1.96]}, "next_atom_beyond_those_A": 2.49, "Voronoi_volume_A3": 12.1}, "nearest_atom_to_that_site_now_A": 2.03, "over_the_lowest_form_eV": {"r²SCAN": 0.96}}, {"form": "L", "emptiest_Al_site_before_it_was_emptied": {"height_A": -0.93, "neighbours_A": {"N": [1.97]}, "next_atom_beyond_those_A": 2.47, "Voronoi_volume_A3": 12.0}, "nearest_atom_to_that_site_now_A": 1.97, "over_the_lowest_form_eV": {"r²SCAN": 1.07}}, {"form": "M", "emptiest_Al_site_before_it_was_emptied": {"height_A": -0.85, "neighbours_A": {"N": [2.04]}, "next_atom_beyond_those_A": 2.46, "Voronoi_volume_A3": 12.0}, "nearest_atom_to_that_site_now_A": 2.13, "over_the_lowest_form_eV": {"r²SCAN": 1.09}}, {"form": "N", "emptiest_Al_site_before_it_was_emptied": {"height_A": -0.71, "neighbours_A": {"N": [2.07, 2.18]}, "next_atom_beyond_those_A": 2.6, "Voronoi_volume_A3": 12.4}, "nearest_atom_to_that_site_now_A": 2.13, "over_the_lowest_form_eV": {"r²SCAN": 1.18}}, {"form": "O", "antisites": ["Al on Ru, 3.0 Å from the empty site", "Ru on Al, 2.6 Å from the empty site", "Ru on Al, 2.7 Å from the empty site"], "element_of_the_empty_site": "Ru", "emptiest_Ru_site_before_it_was_emptied": {"height_A": -0.69, "neighbours_A": {"N": [2.14, 2.17]}, "next_atom_beyond_those_A": 2.54, "Voronoi_volume_A3": 12.4}, "nearest_atom_to_that_site_now_A": 2.12, "over_the_lowest_form_eV": {"r²SCAN": 1.93}}], "main_hops": [{"hop": 1, "between_forms": ["N", "K"], "atoms_that_move_A": [["Al", 3.1]], "Al_at_the_top": {"height_A": -0.57, "neighbours_A": {"N": [1.83]}, "next_atom_beyond_those_A": 2.28, "Voronoi_volume_A3": 14.1, "Bader_charge_e": 2.17, "moment_muB": 0.0}, "top_over_its_two_ends_eV": {"r²SCAN": [1.64, 1.86]}, "top_over_the_lowest_form_eV": {"r²SCAN": 2.82}}, {"hop": 2, "between_forms": ["L", "M"], "atoms_that_move_A": [["Al", 3.02]], "Al_at_the_top": {"height_A": -0.85, "neighbours_A": {"N": [1.86]}, "next_atom_beyond_those_A": 2.3, "Voronoi_volume_A3": 15.0, "Bader_charge_e": 2.15}, "top_over_its_two_ends_eV": {"r²SCAN": [1.78, 1.76]}, "top_over_the_lowest_form_eV": {"r²SCAN": 2.84}}, {"hop": 3, "between_forms": ["O", "I"], "atoms_that_move_A": [["Al", 2.71], ["Ru", 2.58]], "Al_at_the_top": {"height_A": -0.89, "neighbours_A": {"N": [1.93]}, "next_atom_beyond_those_A": 2.41, "Voronoi_volume_A3": 12.9, "Bader_charge_e": 1.8, "moment_muB": 0.0}, "top_over_its_two_ends_eV": {"r²SCAN": [0.98, 2.1]}, "top_over_the_lowest_form_eV": {"r²SCAN": 2.91}}, {"hop": 4, "between_forms": ["K", "L"], "atoms_that_move_A": [["Al", 2.89]], "Al_at_the_top": {"height_A": -0.81, "neighbours_A": {"N": [1.83], "Ru": [2.27, 2.29, 2.31]}, "next_atom_beyond_those_A": 2.9, "Voronoi_volume_A3": 14.5, "Bader_charge_e": 2.14}, "top_over_its_two_ends_eV": {"r²SCAN": [1.97, 1.87]}, "top_over_the_lowest_form_eV": {"r²SCAN": 2.93}}], "lowest_route_along_[001]": {"hops_in_a_repeat": 10, "repeat_A": {"[001]": 17.9, "[1-10]": 4.22}, "highest_hop": 4, "migration_barrier_eV": {"r²SCAN": 2.93, "PBEsol": 2.83, "RPBE": 2.55}}, "lowest_route_along_[1-10]": {"hops_in_a_repeat": 10, "repeat_A": {"[001]": 17.9, "[1-10]": 4.22}, "highest_hop": 4, "migration_barrier_eV": {"r²SCAN": 2.93, "PBEsol": 2.83, "RPBE": 2.55}}}], "result": {"in the perfect crystal": {"migration_barrier_eV": {"r²SCAN": 2.61, "PBEsol": 2.68, "RPBE": 2.48}}, "along [001]": {"migration_barrier_eV": {"r²SCAN": 2.93, "PBEsol": 2.83, "RPBE": 2.55}}, "along [1-10]": {"migration_barrier_eV": {"r²SCAN": 2.93, "PBEsol": 2.83, "RPBE": 2.55}}, "segregation_energy_eV_negative_if_bound": {"r²SCAN": -2.05, "PBEsol": -1.75, "RPBE": -1.79}, "easiest_top_over_the_lowest_state_in_the_perfect_crystal_eV": {"r²SCAN": 0.89, "PBEsol": 1.08, "RPBE": 0.76}, "easiest_direction_less_the_perfect_crystal_eV": {"r²SCAN": 0.32, "PBEsol": 0.15, "RPBE": 0.07}, "agreement": "The methods agree on the sign. In r²SCAN, PBEsol and RPBE the migration barrier is higher along the interface. They span 0.25 eV, or 78% of the largest.", "with_the_segregation_energy_counted": {"about": "That difference plus the segregation energy is the change in the activation energy of the flux that this defect carries, while it's dilute and in equilibrium with the perfect crystal. A strongly bound one soon fills its sites, and then gains less. Another defect may carry more.", "easiest_direction_less_the_perfect_crystal_eV": {"r²SCAN": -1.73, "PBEsol": -1.61, "RPBE": -1.72}, "agreement": "The methods agree on the sign. In r²SCAN, PBEsol and RPBE that flux has a lower activation energy along the interface. They span 0.12 eV, or 7% of the largest."}, "log10_rates": {"about": "The common logarithm of (kT/h) exp(−E/kT), per second, with that migration barrier as E. The prefactor is assumed, and entropies and correlation are left out, so it may be off by a few powers of ten. It's for a defect that is already there.", "at_100_C": {"easiest direction": {"r²SCAN": -26.7, "PBEsol": -25.3, "RPBE": -21.5, "spread": 5.2}, "perfect crystal": {"r²SCAN": -22.4, "PBEsol": -23.3, "RPBE": -20.6, "spread": 2.7}}, "at_400_C": {"easiest direction": {"r²SCAN": -8.8, "PBEsol": -8.0, "RPBE": -5.9, "spread": 2.9}, "perfect crystal": {"r²SCAN": -6.4, "PBEsol": -6.9, "RPBE": -5.4, "spread": 1.5}}}}, "structures": {"of": "the Al vacancy, at the interface, relaxed in r²SCAN", "cell_A": [[-2.9827, 8.4365, 0.0], [-17.8964, -4.2182, 0.0], [0.0428, -0.6317, 20.9972]], "interface_at_z_A": 10.5, "symbols": "Ru Ru Ru Ru Ru Ru Ru Ru Ru Ru Ru Ru Ru Ti Ti Ti Ti Ti Ti Ti Ti Ti Ti Ti Ti Ti Ti Ti Ti Ti Ti Ti Ti Ti N N N N N N N N N N N N N N N N N N N N N Al Al Al Al Al Al Al Al Al Al Al Al Al Ru Ru Ru Ru Ru Ru Ru Ru Ru Ru Ru Ru Ru Ru Ru Ru Ru Ru Ru Ru Ru Ru Ru Ru Ru Ru Ru Ru Ru Ru Ru Ru Ru Ru Ru Ru Ru Ru Ru Ru Ru Ru Ru Ru Ru Ru Ru Ru Ru Ru Ru Ru Ru Ru Ru Ru Ru Ru Ru Ru Ru Ru Ru Ru Ru N N N N N N N N N N N N N N N N N N N N N Ti Ti Ti Ti Ti Ti Ti Ti Ti Ti Ti Ti Ti Ti Ti Ti Ti Ti Ti Ti Ti N N N N N N N N N N N N N N N N N N N N N Ti Ti Ti Ti Ti Ti Ti Ti Ti Ti Ti Ti Ti Ti Ti Ti Ti Ti Ti Ti Ti N N N N N N N N N N N N N N N N N N N N N Al Al Al Al Al Al Al Al Al Al Al Al Al Al Al Al Al Al Al Al Al Al Al Al Al Al Al Al Al Al Al Al Al Al Al Al Al Al Al Al Al Al Al Al Al Al Al Al Al Al Al Al Al Al Al Al Al Al Al Al Al Al Al Al", "lowest_form_A": [[2.6, -5.1, 20.08], [2.6, -0.89, 20.22], [5.61, -5.18, 19.99], [5.53, -0.87, 20.19], [8.58, -5.18, 19.93], [8.48, -0.85, 20.08], [11.48, -5.02, 20.03], [11.48, -0.91, 20.07], [14.46, -5.02, 19.99], [14.42, -0.83, 20.17], [17.39, -5.05, 20.1], [17.35, -0.87, 20.23], [17.5, 3.38, 20.18], [9.65, 1.23, 17.33], [9.64, -6.64, 17.4], [6.63, -6.01, 17.51], [14.61, 2.84, 17.38], [14.6, -4.99, 17.34], [11.64, -4.39, 17.37], [8.69, -3.79, 17.4], [5.67, -3.2, 17.34], [4.65, -8.25, 17.39], [19.56, -3.42, 17.26], [16.62, -2.8, 17.28], [13.67, -2.16, 17.41], [10.69, -1.56, 17.45], [7.67, -1.01, 17.46], [4.68, -0.43, 17.42], [3.65, -5.4, 17.45], [18.61, -0.58, 17.48], [15.66, 0.02, 17.44], [12.64, 0.64, 17.35], [2.67, -2.58, 17.34], [17.58, 2.24, 17.33], [12.95, -5.62, 18.62], [10.05, -4.92, 18.53], [7.0, -4.25, 18.61], [17.94, -3.88, 18.43], [14.98, -3.34, 18.5], [12.02, -2.62, 18.53], [9.03, -2.16, 18.51], [5.99, -1.6, 18.4], [4.98, -6.58, 18.49], [2.0, -6.07, 18.4], [16.96, -1.17, 18.32], [13.97, -0.44, 18.32], [10.95, 0.21, 18.43], [7.99, 0.69, 18.52], [8.03, -7.13, 18.57], [3.89, -3.72, 18.49], [0.98, -3.05, 18.32], [15.96, 1.76, 18.38], [12.97, 2.33, 18.62], [3.01, -0.92, 18.32], [3.0, -8.7, 18.33], [4.07, -2.96, 20.23], [7.05, -7.25, 20.27], [7.02, -2.95, 20.13], [10.07, -7.24, 20.22], [9.94, -2.94, 20.15], [10.05, 1.24, 20.07], [12.95, -2.95, 20.23], [12.98, 1.25, 20.24], [15.9, -2.94, 20.19], [15.91, 1.29, 20.24], [18.9, -2.94, 20.0], [1.04, -3.0, 20.2], [4.07, -7.22, 20.16], [2.5, -2.34, 1.21], [5.46, -6.57, 1.22], [5.51, -2.37, 1.18], [8.5, -6.54, 1.23], [8.47, -2.38, 1.16], [8.49, 1.9, 1.19], [11.43, -2.37, 1.21], [11.42, 1.89, 1.16], [14.42, -2.35, 1.23], [14.4, 1.89, 1.25], [17.42, -2.32, 1.18], [17.4, 1.87, 1.21], [2.46, -6.56, 1.17], [2.49, -0.22, 3.37], [5.47, -4.44, 3.34], [5.5, -0.23, 3.35], [8.46, -4.45, 3.34], [8.48, -0.23, 3.32], [11.46, -4.45, 3.37], [11.43, -0.22, 3.35], [14.43, -4.45, 3.37], [14.41, -0.22, 3.4], [17.4, -4.44, 3.38], [17.42, -0.22, 3.38], [17.39, 4.01, 3.36], [2.48, -4.44, 3.36], [5.47, -6.54, 5.43], [5.47, -2.32, 5.44], [8.48, -6.55, 5.44], [8.45, -2.32, 5.43], [11.47, -6.55, 5.46], [11.46, -2.32, 5.44], [11.49, 1.9, 5.55], [14.43, -2.32, 5.5], [14.44, 1.9, 5.47], [17.39, -2.31, 5.5], [17.36, 1.91, 5.49], [2.46, -6.52, 5.45], [2.48, -2.31, 5.47], [5.46, -4.42, 7.58], [5.5, -0.21, 7.63], [8.46, -4.43, 7.58], [8.43, -0.24, 7.61], [11.47, -4.43, 7.57], [11.43, -0.21, 7.59], [14.44, -4.44, 7.69], [14.42, -0.19, 7.64], [17.35, -4.44, 7.62], [17.31, -0.14, 7.74], [20.33, -4.41, 7.58], [2.44, -4.38, 7.62], [2.5, -0.19, 7.57], [5.44, -2.31, 9.7], [8.41, -6.57, 9.62], [8.54, -2.33, 9.58], [11.46, -6.56, 9.74], [11.48, -2.33, 9.64], [11.31, 1.82, 9.83], [14.43, -2.25, 9.73], [17.49, 2.08, 9.93], [17.4, -2.37, 9.71], [13.08, 1.89, 7.68], [2.46, -6.51, 9.6], [2.43, -2.22, 9.79], [5.41, -6.51, 9.58], [8.02, -7.2, 11.46], [5.02, -6.55, 11.49], [2.04, -5.89, 11.41], [12.93, -5.53, 11.2], [9.97, -5.01, 11.37], [7.04, -4.41, 11.48], [4.12, -3.74, 11.32], [18.98, 0.99, 11.2], [17.91, -3.98, 11.22], [14.98, -3.46, 11.33], [11.97, -2.8, 11.46], [8.96, -2.07, 11.48], [6.02, -1.39, 11.4], [3.05, -0.88, 11.31], [20.9, -4.57, 11.24], [16.91, -1.08, 11.29], [13.94, -0.55, 11.2], [10.92, 0.11, 11.27], [7.97, 0.64, 11.37], [15.88, 1.55, 11.21], [12.91, 2.35, 11.23], [6.36, 0.17, 12.54], [6.37, -7.65, 12.42], [3.36, -7.06, 12.37], [11.3, 1.76, 12.46], [11.31, -6.08, 12.44], [8.35, -5.48, 12.46], [5.36, -4.88, 12.44], [2.36, -4.28, 12.48], [16.27, 3.33, 12.31], [16.26, -4.48, 12.46], [13.28, -3.87, 12.46], [10.27, -3.26, 12.34], [7.31, -2.65, 12.32], [4.38, -2.06, 12.36], [1.4, -1.48, 12.27], [18.26, -2.26, 12.33], [15.24, -1.7, 12.34], [12.24, -1.07, 12.39], [9.29, -0.44, 12.52], [17.25, 0.52, 12.42], [14.27, 1.2, 12.26], [9.66, -6.6, 13.75], [6.68, -6.03, 13.74], [3.69, -5.42, 13.69], [14.6, -5.01, 13.69], [11.63, -4.4, 13.72], [8.67, -3.8, 13.73], [5.68, -3.18, 13.7], [2.69, -2.57, 13.64], [19.56, -3.42, 13.62], [16.59, -2.79, 13.64], [13.63, -2.18, 13.66], [10.65, -1.59, 13.7], [7.67, -1.0, 13.75], [4.68, -0.39, 13.74], [4.66, -8.25, 13.68], [18.6, -0.6, 13.66], [15.61, 0.0, 13.62], [12.63, 0.62, 13.63], [9.65, 1.24, 13.7], [17.6, 2.22, 13.59], [14.61, 2.8, 13.6], [8.01, 0.72, 14.96], [7.99, -7.13, 14.98], [5.0, -6.53, 14.94], [12.94, 2.3, 14.88], [12.97, -5.54, 14.92], [10.02, -4.94, 14.93], [7.01, -4.36, 14.93], [4.02, -3.74, 14.9], [3.01, -8.78, 14.81], [17.91, -3.96, 14.83], [14.93, -3.34, 14.89], [11.97, -2.72, 14.92], [8.99, -2.12, 14.93], [6.02, -1.52, 14.93], [3.02, -0.94, 14.87], [2.0, -5.94, 14.87], [16.95, -1.12, 14.86], [13.96, -0.5, 14.85], [10.98, 0.11, 14.91], [1.02, -3.12, 14.87], [15.9, 1.7, 14.85], [11.31, -6.05, 16.16], [8.33, -5.47, 16.19], [5.34, -4.9, 16.17], [16.27, -4.48, 16.1], [13.29, -3.85, 16.15], [10.32, -3.24, 16.16], [7.34, -2.68, 16.15], [4.34, -2.06, 16.11], [3.35, -7.08, 16.06], [18.25, -2.25, 16.05], [15.28, -1.64, 16.08], [12.3, -1.03, 16.11], [9.32, -0.46, 16.14], [6.35, 0.14, 16.16], [6.35, -7.66, 16.13], [2.35, -4.29, 16.1], [17.26, 0.55, 16.05], [14.29, 1.18, 16.07], [11.32, 1.78, 16.11], [1.35, -1.43, 16.05], [19.24, -5.08, 16.04], [4.01, -0.24, 1.32], [6.97, -4.47, 1.25], [7.02, -0.24, 1.25], [9.95, -4.45, 1.27], [9.96, -0.24, 1.21], [12.96, -4.45, 1.29], [12.9, -0.24, 1.29], [15.91, -4.44, 1.28], [15.89, -0.22, 1.36], [18.85, -4.45, 1.26], [18.94, -0.22, 1.27], [0.98, -0.24, 1.31], [4.0, -4.46, 1.25], [6.98, -6.56, 3.34], [6.98, -2.34, 3.32], [9.98, -6.56, 3.34], [9.95, -2.34, 3.33], [9.96, 1.88, 3.34], [12.94, -2.33, 3.35], [12.91, 1.88, 3.36], [15.92, -2.33, 3.35], [15.93, 1.89, 3.33], [18.88, -2.33, 3.33], [0.99, -2.32, 3.36], [3.95, -6.55, 3.33], [3.98, -2.33, 3.33], [6.96, -4.44, 5.45], [6.98, -0.21, 5.47], [9.96, -4.44, 5.46], [9.94, -0.22, 5.47], [12.96, -4.44, 5.49], [12.92, -0.22, 5.48], [15.89, -4.42, 5.48], [15.93, -0.22, 5.49], [18.88, -4.4, 5.46], [18.86, -0.19, 5.52], [0.97, -0.21, 5.47], [3.97, -4.42, 5.47], [4.01, -0.21, 5.47], [6.92, -2.33, 7.52], [9.99, -6.54, 7.54], [9.96, -2.34, 7.46], [9.94, 1.89, 7.56], [12.94, -2.31, 7.55], [15.89, 1.93, 7.66], [15.9, -2.32, 7.62], [15.87, -0.05, 9.86], [18.84, -2.26, 7.56], [0.97, -2.29, 7.58], [3.96, -6.52, 7.48], [3.96, -2.3, 7.55], [6.99, -6.53, 7.49], [7.0, -0.25, 9.79], [9.98, -4.45, 9.54], [9.95, -0.26, 9.6], [12.91, -4.39, 9.61], [12.94, -0.1, 9.6], [15.86, -4.58, 9.79], [18.83, -4.42, 9.56], [18.86, -0.23, 9.67], [0.99, -0.1, 9.52], [3.94, -4.44, 9.57], [3.95, -0.18, 9.64], [6.97, -4.42, 9.59]], "top_of_the_easiest_route_A": [[2.6, -5.1, 20.08], [2.6, -0.89, 20.22], [5.61, -5.18, 19.99], [5.53, -0.87, 20.19], [8.58, -5.18, 19.93], [8.48, -0.85, 20.08], [11.48, -5.02, 20.03], [11.48, -0.91, 20.07], [14.46, -5.02, 19.99], [14.42, -0.83, 20.17], [17.39, -5.05, 20.1], [17.35, -0.87, 20.23], [17.5, 3.38, 20.18], [9.65, 1.23, 17.33], [9.64, -6.64, 17.4], [6.63, -6.01, 17.51], [14.61, 2.84, 17.38], [14.6, -4.99, 17.34], [11.64, -4.39, 17.37], [8.69, -3.79, 17.4], [5.67, -3.2, 17.34], [4.65, -8.25, 17.39], [19.56, -3.42, 17.26], [16.62, -2.8, 17.28], [13.67, -2.16, 17.41], [10.69, -1.56, 17.45], [7.67, -1.01, 17.46], [4.68, -0.43, 17.42], [3.65, -5.4, 17.45], [18.61, -0.58, 17.48], [15.66, 0.02, 17.44], [12.64, 0.64, 17.35], [2.67, -2.58, 17.34], [17.58, 2.24, 17.33], [12.95, -5.62, 18.62], [10.05, -4.92, 18.53], [7.0, -4.25, 18.61], [17.94, -3.88, 18.43], [14.98, -3.34, 18.5], [12.02, -2.62, 18.53], [9.03, -2.16, 18.51], [5.99, -1.6, 18.4], [4.98, -6.58, 18.49], [2.0, -6.07, 18.4], [16.96, -1.17, 18.32], [13.97, -0.44, 18.32], [10.95, 0.21, 18.43], [7.99, 0.69, 18.52], [8.03, -7.13, 18.57], [3.89, -3.72, 18.49], [0.98, -3.05, 18.32], [15.96, 1.76, 18.38], [12.97, 2.33, 18.62], [3.01, -0.92, 18.32], [3.0, -8.7, 18.33], [4.07, -2.96, 20.23], [7.05, -7.25, 20.27], [7.02, -2.95, 20.13], [10.07, -7.24, 20.22], [9.94, -2.94, 20.15], [10.05, 1.24, 20.07], [12.95, -2.95, 20.23], [12.98, 1.25, 20.24], [15.9, -2.94, 20.19], [15.91, 1.29, 20.24], [18.9, -2.94, 20.0], [1.04, -3.0, 20.2], [4.07, -7.22, 20.16], [2.5, -2.36, 1.21], [5.46, -6.59, 1.22], [5.51, -2.4, 1.18], [8.49, -6.56, 1.23], [8.46, -2.4, 1.15], [8.49, 1.88, 1.18], [11.43, -2.39, 1.2], [11.41, 1.87, 1.15], [14.42, -2.36, 1.22], [14.4, 1.87, 1.25], [17.42, -2.33, 1.19], [17.39, 1.86, 1.22], [2.46, -6.58, 1.17], [2.48, -0.26, 3.38], [5.46, -4.49, 3.34], [5.49, -0.27, 3.36], [8.44, -4.49, 3.34], [8.45, -0.28, 3.31], [11.44, -4.49, 3.35], [11.42, -0.27, 3.32], [14.42, -4.48, 3.35], [14.42, -0.26, 3.37], [17.39, -4.47, 3.36], [17.4, -0.26, 3.39], [17.37, 3.96, 3.37], [2.48, -4.48, 3.36], [5.45, -6.6, 5.43], [5.46, -2.38, 5.44], [8.47, -6.62, 5.45], [8.43, -2.4, 5.43], [11.43, -6.62, 5.44], [11.46, -2.38, 5.38], [11.42, 1.83, 5.43], [14.42, -2.38, 5.48], [14.4, 1.86, 5.46], [17.36, -2.36, 5.5], [17.37, 1.84, 5.47], [2.44, -6.59, 5.46], [2.47, -2.38, 5.46], [5.44, -4.51, 7.61], [5.5, -0.29, 7.63], [8.46, -4.49, 7.6], [8.5, -0.37, 7.77], [11.44, -4.57, 7.51], [11.42, -0.29, 7.39], [14.42, -4.47, 7.64], [14.32, -0.24, 7.69], [17.33, -4.51, 7.64], [17.35, -0.24, 7.67], [20.31, -4.52, 7.59], [2.42, -4.47, 7.63], [2.48, -0.27, 7.58], [5.37, -2.38, 9.72], [8.34, -6.66, 9.6], [8.64, -2.28, 9.46], [11.54, -6.74, 9.65], [11.4, -2.65, 9.64], [11.4, 1.92, 9.84], [14.25, -2.25, 9.83], [14.32, 1.62, 9.77], [17.41, -2.4, 9.74], [17.32, 1.9, 9.85], [2.45, -6.63, 9.61], [2.38, -2.3, 9.81], [5.41, -6.59, 9.57], [8.02, -7.17, 11.48], [5.02, -6.52, 11.47], [2.03, -5.84, 11.39], [12.95, -5.54, 11.2], [9.97, -4.96, 11.47], [7.04, -4.39, 11.48], [4.14, -3.72, 11.29], [18.91, 1.02, 11.19], [17.94, -3.92, 11.29], [15.0, -3.43, 11.35], [11.95, -2.78, 11.48], [8.98, -2.06, 11.41], [6.03, -1.38, 11.39], [3.04, -0.88, 11.3], [20.88, -4.53, 11.25], [16.91, -1.07, 11.3], [13.98, -0.51, 11.24], [11.01, 0.18, 11.38], [7.96, 0.66, 11.36], [15.87, 1.72, 11.28], [12.96, 2.4, 11.16], [6.37, 0.19, 12.56], [6.36, -7.62, 12.4], [3.35, -7.02, 12.37], [11.33, 1.79, 12.51], [11.32, -6.05, 12.41], [8.34, -5.46, 12.46], [5.36, -4.86, 12.47], [2.35, -4.24, 12.46], [16.28, 3.4, 12.41], [16.28, -4.44, 12.46], [13.28, -3.85, 12.42], [10.27, -3.24, 12.37], [7.34, -2.64, 12.31], [4.39, -2.04, 12.35], [1.4, -1.43, 12.3], [18.26, -2.22, 12.35], [15.25, -1.67, 12.34], [12.34, -1.05, 12.35], [9.32, -0.41, 12.39], [17.25, 0.58, 12.4], [14.3, 1.14, 12.41], [9.67, -6.59, 13.76], [6.68, -6.02, 13.74], [3.69, -5.39, 13.69], [14.62, -4.99, 13.7], [11.65, -4.4, 13.72], [8.66, -3.78, 13.74], [5.69, -3.16, 13.69], [2.7, -2.55, 13.63], [19.58, -3.36, 13.64], [16.61, -2.77, 13.66], [13.64, -2.18, 13.66], [10.65, -1.57, 13.7], [7.69, -0.99, 13.73], [4.68, -0.38, 13.73], [4.67, -8.22, 13.67], [18.6, -0.55, 13.65], [15.62, 0.02, 13.64], [12.65, 0.62, 13.67], [9.66, 1.24, 13.68], [17.6, 2.24, 13.62], [14.61, 2.83, 13.65], [8.02, 0.72, 14.94], [7.99, -7.12, 14.98], [5.0, -6.52, 14.93], [12.96, 2.32, 14.9], [12.98, -5.53, 14.91], [10.02, -4.94, 14.93], [7.01, -4.34, 14.94], [4.02, -3.72, 14.9], [3.02, -8.76, 14.82], [17.92, -3.94, 14.85], [14.94, -3.33, 14.88], [11.98, -2.71, 14.92], [8.98, -2.1, 14.92], [6.02, -1.52, 14.93], [3.03, -0.92, 14.86], [2.02, -5.92, 14.87], [16.95, -1.1, 14.86], [13.96, -0.5, 14.88], [10.99, 0.11, 14.9], [1.02, -3.09, 14.86], [15.91, 1.72, 14.88], [11.32, -6.05, 16.15], [8.33, -5.46, 16.19], [5.34, -4.89, 16.17], [16.27, -4.47, 16.1], [13.29, -3.84, 16.14], [10.32, -3.24, 16.15], [7.34, -2.67, 16.14], [4.34, -2.05, 16.11], [3.35, -7.06, 16.06], [18.25, -2.23, 16.06], [15.28, -1.63, 16.08], [12.3, -1.03, 16.12], [9.33, -0.45, 16.14], [6.36, 0.15, 16.15], [6.35, -7.65, 16.13], [2.35, -4.27, 16.1], [17.26, 0.56, 16.06], [14.29, 1.18, 16.08], [11.32, 1.78, 16.11], [1.35, -1.42, 16.05], [19.24, -5.07, 16.05], [4.01, -0.26, 1.32], [6.96, -4.49, 1.25], [7.0, -0.26, 1.24], [9.94, -4.47, 1.26], [9.95, -0.26, 1.2], [12.96, -4.47, 1.27], [12.9, -0.25, 1.27], [15.91, -4.46, 1.27], [15.9, -0.24, 1.34], [18.84, -4.46, 1.26], [18.93, -0.24, 1.28], [0.97, -0.26, 1.31], [3.99, -4.48, 1.25], [6.96, -6.6, 3.35], [6.96, -2.38, 3.32], [9.96, -6.59, 3.33], [9.92, -2.38, 3.32], [9.95, 1.84, 3.32], [12.94, -2.38, 3.32], [12.9, 1.84, 3.33], [15.92, -2.36, 3.35], [15.9, 1.85, 3.35], [18.87, -2.37, 3.34], [0.99, -2.36, 3.35], [3.94, -6.59, 3.33], [3.98, -2.37, 3.33], [6.95, -4.51, 5.46], [6.99, -0.29, 5.5], [9.93, -4.5, 5.43], [9.88, -0.29, 5.41], [12.95, -4.5, 5.45], [12.96, -0.27, 5.41], [15.89, -4.48, 5.48], [15.86, -0.26, 5.53], [18.85, -4.47, 5.48], [18.86, -0.26, 5.5], [0.96, -0.27, 5.47], [3.96, -4.49, 5.48], [3.99, -0.27, 5.48], [6.88, -2.42, 7.52], [9.98, -6.65, 7.54], [10.02, -2.45, 7.38], [9.97, 1.81, 7.5], [12.91, -2.4, 7.54], [12.86, 1.85, 7.54], [15.84, -2.35, 7.64], [15.86, 1.82, 7.56], [18.82, -2.38, 7.57], [0.98, -2.37, 7.56], [3.92, -6.61, 7.5], [3.94, -2.38, 7.55], [6.97, -6.6, 7.47], [6.93, -0.3, 9.86], [9.98, -4.72, 9.58], [12.9, -4.55, 9.52], [11.41, -0.38, 9.68], [15.83, -4.44, 9.73], [15.92, -0.33, 9.7], [18.75, -4.54, 9.61], [18.87, -0.31, 9.69], [0.94, -0.22, 9.53], [3.92, -4.53, 9.59], [3.91, -0.27, 9.61], [7.0, -4.41, 9.6]]}, "notes_on_the_results": {"doubts": ["For the Al vacancy, at the interface: the final single point at its lowest form is magnetic, which lowers it by 0.21 eV in r²SCAN and 0.05 eV in RPBE, and it wasn't relaxed in that state.", "For the Al vacancy, in the perfect crystal: the final single point at its lowest form is magnetic, which lowers it by 0.44 eV in r²SCAN, 0.11 eV in PBEsol and 0.19 eV in RPBE, and it wasn't relaxed in that state.", "For the Al vacancy, in the perfect crystal: the final single point at its highest point in any direction is magnetic, which lowers it by 0.10 eV in r²SCAN, and it wasn't relaxed in that state."]}, "run_times": ["search for forms and paths on the learned potential PET-MAD (302 atoms): 23,737 s on 16 vCPUs (AMD EPYC).", "r²SCAN relaxations of forms, paths and saddles in the DFT code, 31 runs (302 atoms): 497 to 5,794 s each on 16 vCPUs (AMD EPYC, Intel Xeon).", "search for forms and paths on the learned potential PET-MAD, 11 runs (127 to 302 atoms): 6 to 3,235 s each on 8 vCPUs (AMD EPYC, Intel Xeon).", "r²SCAN single point, with a search for lower electronic states, in the DFT code, 20 runs (302 to 303 atoms): 83 to 156 s each on one H100.", "PBEsol stresses of the perfect crystal, for its lattice, in the DFT code (2 atoms): 5 s on 16 vCPUs (AMD EPYC).", "PBEsol single point, with a search for lower electronic states, in the DFT code, 3 runs (302 atoms): 38 to 56 s each on one H100.", "RPBE stresses of the perfect crystal, for its lattice, in the DFT code (2 atoms): 5 s on 16 vCPUs (AMD EPYC).", "RPBE single point, with a search for lower electronic states, in the DFT code, 3 runs (302 atoms): 44 to 52 s each on one H100.", "PBEsol single point, with a search for lower electronic states, in the DFT code, 5 runs (127 to 303 atoms): 22 to 40 s each on one H200.", "RPBE single point, with a search for lower electronic states, in the DFT code, 5 runs (127 to 303 atoms): 21 to 39 s each on one H200.", "r²SCAN relaxations of forms, paths and saddles in the DFT code, 9 runs (127 atoms): 181 to 1,286 s each on 8 vCPUs (AMD EPYC, Intel Xeon).", "r²SCAN single point, with a search for lower electronic states, in the DFT code, 10 runs (127 atoms): 39 to 64 s each on one H200.", "r²SCAN single point, with a search for lower electronic states, in the DFT code (128 atoms): 307 s on 16 vCPUs (AMD EPYC)."]}